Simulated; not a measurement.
{"material": "R-3m Bi₂Se₃(0001) on R-3m GeSb₂Te₄(0001)", "family": "junctions of semiconductors and insulators", "design": {"substrate": "GeSb2Te4", "film": "Bi2Se3", "fit": 1}, "method": "One abrupt interface between two stoichiometric slabs in vacuum, at 0 K, with the film strained to the substrate. Indices are on the axes of each space group's standard setting. Each crystal was relaxed beforehand in r²SCAN+rVV10 in VASP. The learned potential PET-MAD ranked its faces and endings, and with D3 chose the arrangement, and but for magnetic metals and some other magnets set the film's thinning and inner displacements and each slab's far face, which DFT holds as they are. r²SCAN+rVV10 in our DFT code (PAW, 480 eV, dipole correction) relaxed up to 6 Å on each side of the interface, and the same atoms of each slab alone, for up to three pairs of endings. The values are those of the pair with the highest work of separation less the cost of its two cuts, which is the potential's less what the bare slabs gain in DFT. Band edges are those of the unstrained bulk crystals in HSE06, plus any spin–orbit shift, lined up by the atoms' potentials in each slab's middle, and followed to the interface along any field there. The spin–orbit shifts of GeSb₂Te₄ and Bi₂Se₃ are HSE06's own, on that build. They're how far the whole zone's edges move, against the mean potential, when the coupling is turned on.", "check_against_measurements": {"summary": "The valence offsets were compared with published measurements on 103 pairs, whatever face was measured, and the conduction offsets on 40, many of them derived from measured gaps. They were 0.91 and 0.93 eV off (root mean square). Half of the valence offsets were within 0.38 eV, but 19 missed by over 1 eV, and the worst by 3.9 eV. Sorted afterwards, those with a face that is said to be made neutral by a partly filled plane, or with a warning of a field, did no better than predicting no change, and those with a gap of over 6 eV were about 1.2 eV off. The work and the dipole are unchecked. About a fifth of the library was added after this comparison: most of its magnets, ordered alloys and semimetals, every crystal of over 24 atoms, and those with Pr, Nd or a noble gas.", "properties": {"valence offset": {"bar": "missed, with a mean error in a change of 0.92 eV, against a bar of 0.35 and 1.76 for predicting no change", "least_change_taken_as_resolved": "0.95 eV"}, "conduction offset": {"bar": "missed, with a mean error in a change of 0.70 eV, against a bar of 0.35 and 1.42 for predicting no change", "least_change_taken_as_resolved": "0.95 eV"}}}, "known_limit": "Our DFT code often warns that a k-mesh, which is shifted off Γ, lacks the crystal's symmetry. For 107 bulk crystals with that warning, the HSE06 gaps were within 0.1 eV of VASP's. Its effect on the slabs is untested.", "warnings": ["GeSb₂Te₄ is a small ordered cell, which stands for a crystal whose mixed atoms are usually disordered. Its gap and band edges may differ from a random one's by a few tenths of an eV.", "Nothing tests how far the two crystals would react in time, or whether this interface could be grown. Other faces, endings or oxygen contents can give very different values."], "caution": "Some of these results are doubtful; see the notes after them.", "substrate": {"formula": "GeSb2Te4", "space_group": "R-3m", "lattice_lengths_A": [4.26, 4.26, 41.25], "face": "(0001)", "cells_in_the_ending": 1, "outer_planes_before_relaxing": "Te, Sb at 1.7 Å", "on_the_relaxed_bare_face": "each element's outermost atom lies at a depth of 0.0 Å for Te, 1.7 Å for Sb and 5.4 Å for Ge", "hse06_gap_eV": 0.12, "r2scan_rvv10_gap_without_spin_orbit_coupling_eV": 0.31, "spin_orbit_coupling_included": true, "bare_ionisation_energy_eV": 4.6, "bare_electron_affinity_eV": 4.48}, "film": {"formula": "Bi2Se3", "space_group": "R-3m", "lattice_lengths_A": [4.148, 4.148, 29.205], "face": "(0001)", "cells_in_the_ending": 1, "outer_planes_before_relaxing": "Se, Bi at 1.6 Å", "on_the_relaxed_bare_face": "each element's outermost atom lies at a depth of 0.0 Å for Se and 1.5 Å for Bi", "note": "The lattice lengths are the unstrained crystal's, and the bare levels the strained film's.", "hse06_gap_eV": null, "r2scan_rvv10_gap_without_spin_orbit_coupling_eV": 0.57, "spin_orbit_coupling_included": true, "bare_ionisation_energy_eV": null, "bare_electron_affinity_eV": null}, "fit": "1 cell of Bi₂Se₃(0001) on 1 of GeSb₂Te₄(0001), with [11-20] along [1-210], in 15.7 Å² and 29 atoms; the film is strained by +2.7% and +2.7% in the plane and −2.8% along its normal", "values": {"valence_offset_eV": null, "conduction_offset_eV": null, "work_of_separation_J_per_m2": 0.33, "shortest_distance_across_A": 3.73, "interface_dipole_eV": null, "alignment": null}, "standard_errors": {"valence_offset_eV": null, "conduction_offset_eV": null, "interface_dipole_eV": null}, "definitions": {"valence_offset_eV": "The film's valence edge less the substrate's.", "conduction_offset_eV": "The film's conduction edge less the substrate's.", "work_of_separation_J_per_m2": "The energy to part the interface into two relaxed slabs, with the film still strained.", "shortest_distance_across_A": "The shortest distance between an atom of the substrate and one of the film.", "interface_dipole_eV": "How far joining raises the film's levels against the substrate's, from where a common vacuum level puts them.", "standard_errors": "Rough allowances for tied endings, a field in a slab, charge in r²SCAN's bands or a semimetal's gap on the k-mesh. They aren't statistical, and leave out the method's own error."}, "search": ["the learned potential PET-MAD, with D3's dispersion, relaxed 32 placings, and has a work of separation of 0.35 J/m² for this one", "GeSb₂Te₄ ends, before relaxing and in one cell of its face, in Te, Sb at 1.7 Å", "Bi₂Se₃ ends, before relaxing and in one cell of its face, in Se, Bi at 1.6 Å"], "other_endings": [], "bonding": "shortest distance across 3.73 Å (Se–Te, the film's atom first); contacts within 1.17 times their covalent radii and 0.7 Å of both atoms' shortest: none", "structure": {"cell_A": [[4.26, 0.0, 0.0], [-2.13, 3.689, 0.0], [0.0, 0.0, 67.2]], "symbols": "Te Sb Te Ge Te Sb Te Te Sb Te Ge Te Sb Te Se Bi Se Bi Se Se Bi Se Bi Se Se Bi Se Bi Se", "substrate_atoms": 14, "positions_from_the_learned_potential_A": [[0.0, 2.46, 7.12], [2.14, 1.23, 8.82], [0.0, 0.0, 10.83], [-0.0, 2.46, 12.49], [2.13, 1.23, 14.17], [2.13, 3.69, 16.18], [-0.0, 2.46, 17.88], [2.13, 1.23, 20.84], [0.0, 0.0, 22.54], [0.0, 2.46, 24.55], [2.13, 1.23, 26.24], [4.26, 0.0, 27.88], [-0.01, 2.46, 29.91], [2.12, 1.23, 31.6], [2.13, 1.21, 60.08], [-0.0, 2.44, 58.6], [2.13, 3.67, 56.71], [2.12, 1.21, 54.84], [-0.01, 2.44, 53.34], [2.12, 3.67, 50.65], [2.12, 1.21, 49.15], [-0.01, 2.44, 47.26], [2.12, 3.67, 45.37], [2.12, 1.21, 43.87], [-0.01, 2.44, 41.19], [2.12, 3.67, 39.69], [2.12, 1.21, 37.79], [-0.01, 2.44, 35.94], [2.12, 3.67, 34.45]], "relaxed_positions_A": [[0.0, 2.46, 7.12], [2.14, 1.23, 8.82], [0.0, 0.0, 10.83], [0.0, 2.46, 12.49], [2.13, 1.23, 14.17], [2.13, 3.69, 16.18], [0.0, 2.46, 17.88], [2.13, 1.23, 20.84], [0.0, 0.0, 22.54], [0.0, 2.46, 24.55], [2.13, 1.23, 26.24], [4.27, -0.01, 27.91], [-0.02, 2.47, 29.92], [2.14, 1.22, 31.62], [2.14, 1.21, 60.09], [0.01, 2.44, 58.62], [2.14, 3.67, 56.72], [2.13, 1.21, 54.85], [0.0, 2.44, 53.35], [2.13, 3.67, 50.67], [2.13, 1.21, 49.17], [0.0, 2.44, 47.28], [2.13, 3.67, 45.39], [2.13, 1.21, 43.89], [0.0, 2.44, 41.2], [2.13, 3.67, 39.7], [2.13, 1.21, 37.81], [-0.01, 2.44, 35.94], [2.12, 3.67, 34.43]], "largest_force_eV_per_A": 0.018}, "notes_on_the_results": {"warnings": ["Spin–orbit coupling may close or invert GeSb₂Te₄'s gap, so its edges may be out by a few tenths of an eV.", "Over the whole zone, and with spin–orbit coupling, HSE06 leaves Bi₂Se₃ next to no gap, so it has no band edges to line up.", "The comparison with measurements had no search of the whole zone, and took every spin–orbit shift from r²SCAN, so it doesn't test how the edges of GeSb₂Te₄ are found here."], "why_null": "Values of valence_offset_eV, conduction_offset_eV, interface_dipole_eV, alignment, hse06_gap_eV, bare_ionisation_energy_eV and bare_electron_affinity_eV that aren't known to be sound are left out."}, "run_times": ["structure search with the learned potential PET-MAD and D3 (29 atoms): 115 s on 16 vCPUs (Intel Xeon).", "r²SCAN+rVV10 potentials and edges of a bulk crystal in our DFT code, 2 runs (5 to 7 atoms): 10 to 18 s each on 16 vCPUs (Intel Xeon).", "HSE06 band edges of a bulk crystal in our DFT code, 2 runs (5 to 7 atoms): 9 to 31 s each on 16 vCPUs (AMD EPYC).", "r²SCAN+rVV10 relaxation of a slab in our DFT code, 3 runs (14 to 29 atoms): 24 to 58 s each on 16 vCPUs (AMD EPYC, Intel Xeon).", "r²SCAN+rVV10 single point of a slab in our DFT code, 3 runs (14 to 29 atoms): 11 to 33 s each on 16 vCPUs (AMD EPYC).", "HSE06 band edges of GeSb₂Te₄, at listed points and over the zone, in our DFT code (7 atoms): 35 s on 16 vCPUs (Intel Xeon).", "HSE06 band edges of GeSb₂Te₄ over the zone, without and with spin–orbit coupling, each started from r²SCAN, in our DFT code (7 atoms): 131 s on 16 vCPUs (Intel Xeon).", "HSE06 band edges of Bi₂Se₃, at listed points and over the zone, in our DFT code (5 atoms): 15 s on 16 vCPUs (AMD EPYC).", "HSE06 band edges of Bi₂Se₃ over the zone, without and with spin–orbit coupling, each started from r²SCAN, in our DFT code (5 atoms): 351 s on 16 vCPUs (Intel Xeon)."]}